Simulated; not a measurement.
{"formula": "K2Hg3Ge2Te8", "space_group": "C2", "property": "Bader charges", "method": {"name": "r²SCAN+rVV10, with Bader's analysis of the density", "program": "our DFT code", "known_error": "In our tests on over 100 crystals, our DFT code's and VASP's mean charges of an element differed by 0.01 e in the median, and by about 0.3 e at most, in perchlorates, where our DFT code's match a calculation with all the electrons."}, "notes": ["Sites are numbered by element in the order of the structure's list, and are given only where an element's atoms differ by 0.05 e or more.", "A Bader charge is not an oxidation state: in a salt it's usually smaller, and in an alloy it also counts how the atoms share the space.", "Our own script averages the atoms' charges, and gives any maximum of the density on a bond between two like atoms of a non-metal or metalloid to those atoms.", "The values leave out spin–orbit coupling.", "The remaining notes are on the crystal's structure and ground state.", "Without spin–orbit coupling, a narrow gap in r²SCAN+rVV10 of a compound of Sb, Te, Hg or Tl can be too wide as well as too narrow."], "structure": {"cell": {"a": 10.891, "b": 9.131, "c": 10.717, "beta": 90.62}, "sites": [["K", "4c", 0.236, 0, 0.747], ["Hg", "2a", 0, 0.3374, 0], ["Hg", "2a", 0, 0.7737, 0], ["Hg", "2b", 0, 0.6639, 0.5], ["Ge", "4c", 0.2344, 0.501, 0.7569], ["Te", "4c", 0.0375, 0.3397, 0.7509], ["Te", "4c", 0.0635, 0.8552, 0.2494], ["Te", "4c", 0.2396, 0.6566, 0.9552], ["Te", "4c", 0.2408, 0.6578, 0.554]], "relaxed_in": "r²SCAN+rVV10", "starting_structure": "a guess, made by putting other elements into another crystal's structure, and relaxing or resizing it with learned potentials"}, "values": {"mean_charges_e": {"K": 0.81, "Hg": 0.16, "Ge": 0.46, "Te": -0.38}, "charges_of_unlike_sites_e": {"Te1": -0.32, "Te2": -0.44, "Te3": -0.44, "Te4": -0.32}, "mean_basin_volumes_Å3": {"K": 22.5, "Hg": 29.6, "Ge": 19.6, "Te": 44.6}}, "ground_state": {"method": "r²SCAN+rVV10", "program": "our DFT code", "energy_above_hull_meV_per_atom": 20, "magnetic_order": "none"}, "run_times": {"this_property": ["Our DFT code, r²SCAN+rVV10 single point with Bader charges (15 atoms, 72 k-points): 30 s on 16 vCPUs (Intel Xeon)."]}}